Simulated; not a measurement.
{"series": "Adsorption of BCl3 on H-ended (100) faces, beyond DFT", "what_changes": "the semiconductor", "about": "These values are gathered from the members' own records, and the series may have further members that aren't given here. A pair of members is compared in the methods that have both. The methods disagree on it if two put it in opposite orders, each by more than any stated margin, and it's otherwise too close to tell if one is within that margin. Signs are counted likewise. A percentage is null where the mean size is within the margin. Agreement between methods doesn't show that they're right.", "quantities": [{"quantity": "adsorption energy, in eV", "methods_and_checks": ["Plane-wave PAW DFT, with one adsorbate in a periodic slab's cell. A learned potential proposed the poses, r²SCAN+rVV10 relaxed the best, and the other functionals took its lowest structure, which they relaxed again on metals and left as it was elsewhere, so another form may be lower in them. Each value is for the lowest structure found in which the adsorbate stays whole, counted from the clean slab and the free adsorbate, and is negative for binding. A member that reacted in every start, or in effect in its lowest structure, is missing. Reactions weren't searched for and no barrier was calculated, so a member with no remark on a lower product may be only metastable too. Members can also differ in their cell, as each one's coverage shows, and unlike surfaces in their slab's thickness and in how fully they're ended. The methods beyond DFT are single points on r²SCAN+rVV10's structures. The RPA takes the whole slab and PBEsol's orbitals, and rSE adds renormalised single excitations. A CCSD(T)-corrected value is RPA+rSE's on the slab, or failing that r²SCAN+rVV10's, plus CCSD(T)'s difference from it on a capped cluster."], "members": [{"member": "Si(100)-(2×1), with one H on each dimer atom", "note": "0.8 per nm²; no bond to the surface; in r²SCAN+rVV10 its class is unchecked against measurements; in CCSD(T) its class is unchecked against measurements", "CCSD(T)-corrected": -0.28, "RPA+rSE": -0.27, "RPA": -0.21, "r²SCAN+rVV10": -0.26, "rev-vdW-DF2": -0.26, "RPBE-D3": -0.25, "HSE06-D3": -0.36, "ωB97M-V": -0.33}, {"member": "Si₀.₅Ge₀.₅(100)-(2×1), with one H on each dimer atom", "note": "0.8 per nm²; no bond to the surface; in r²SCAN+rVV10 its class is unchecked against measurements; in RPA+rSE its class is unchecked against measurements", "RPA+rSE": -0.3, "RPA": -0.24, "r²SCAN+rVV10": -0.29, "rev-vdW-DF2": -0.27, "RPBE-D3": -0.28, "HSE06-D3": -0.39, "ωB97M-V": -0.36}], "agreement": {"margin": 0.05, "all methods": {"on_each_member's_sign": {"agree": 2, "disagree": 0}, "on_each_pair's_order": {"agree": 0, "disagree": 0, "too_close_to_tell": 1}}, "RPA against RPA+rSE": {"on_each_member's_sign": {"agree": 2, "disagree": 0}, "on_each_pair's_order": {"agree": 0, "disagree": 0, "too_close_to_tell": 1}, "mean_difference": 0.06, "mean_absolute_difference_as_percent_of_the_mean_size": 21.1, "mean_absolute_difference_in_changes_between_members_as_percent_of_their_mean_size": null}, "r²SCAN+rVV10 against RPA+rSE": {"on_each_member's_sign": {"agree": 2, "disagree": 0}, "on_each_pair's_order": {"agree": 0, "disagree": 0, "too_close_to_tell": 1}, "mean_difference": 0.01, "mean_absolute_difference_as_percent_of_the_mean_size": 3.5, "mean_absolute_difference_in_changes_between_members_as_percent_of_their_mean_size": null}, "rev-vdW-DF2 against RPA+rSE": {"on_each_member's_sign": {"agree": 2, "disagree": 0}, "on_each_pair's_order": {"agree": 0, "disagree": 0, "too_close_to_tell": 1}, "mean_difference": 0.02, "mean_absolute_difference_as_percent_of_the_mean_size": 7.0, "mean_absolute_difference_in_changes_between_members_as_percent_of_their_mean_size": null}, "RPBE-D3 against RPA+rSE": {"on_each_member's_sign": {"agree": 2, "disagree": 0}, "on_each_pair's_order": {"agree": 0, "disagree": 0, "too_close_to_tell": 1}, "mean_difference": 0.02, "mean_absolute_difference_as_percent_of_the_mean_size": 7.0, "mean_absolute_difference_in_changes_between_members_as_percent_of_their_mean_size": null}, "HSE06-D3 against RPA+rSE": {"on_each_member's_sign": {"agree": 2, "disagree": 0}, "on_each_pair's_order": {"agree": 0, "disagree": 0, "too_close_to_tell": 1}, "mean_difference": -0.09, "mean_absolute_difference_as_percent_of_the_mean_size": 31.6, "mean_absolute_difference_in_changes_between_members_as_percent_of_their_mean_size": null}, "ωB97M-V against RPA+rSE": {"on_each_member's_sign": {"agree": 2, "disagree": 0}, "on_each_pair's_order": {"agree": 0, "disagree": 0, "too_close_to_tell": 1}, "mean_difference": -0.06, "mean_absolute_difference_as_percent_of_the_mean_size": 21.1, "mean_absolute_difference_in_changes_between_members_as_percent_of_their_mean_size": null}}}]}